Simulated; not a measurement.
{"formula": "KRa2IO6", "space_group": "Fm-3m", "property": "effective masses", "method": {"name": "r²SCAN without spin–orbit coupling or phonons, as the bare bands' conductivity masses, averaged over each edge's carriers at 300 K", "program": "The DFT code and BoltzTraP2 26.3.1"}, "notes": ["The distance to the next band is the least at one k-point, among the states within 0.1 eV of the edge.", "The remaining notes are on the crystal's structure and ground state.", "Nearly all the compounds of Ra from which the hull is built are copies of like elements' compounds, so a missing competing phase is likelier than usual.", "The gap in r²SCAN is typically 20 to 30% too narrow, by our tests."], "caution": "Some of these results are doubtful; see the notes after them.", "values": {"electron_mass_mₑ": 0.48, "electron_density_of_states_mass_mₑ": 0.47, "effective_density_of_conduction_states_at_300_K_per_cm3": 8.1e+18, "conduction_bottom_at": "Γ", "distance_to_the_next_conduction_band_eV": 2.0, "hole_mass_mₑ": 3.9, "hole_density_of_states_mass_mₑ": 14, "effective_density_of_valence_states_at_300_K_per_cm3": 1.3e+21, "valence_top_at": "Γ", "distance_to_the_next_valence_band_eV": 0.0}, "structure": {"cell": {"a": 8.745}, "sites": [["K", "4a", 0, 0, 0], ["Ra", "8c", 0.25, 0.25, 0.25], ["I", "4b", 0.5, 0.5, 0.5], ["O", "24e", 0.2845, 0, 0]], "relaxed_in": "r²SCAN", "starting_structure": "a guess, made by putting other elements into another crystal's structure, with its cell estimated from like compounds, by learned potentials and a fit to DFT's volumes"}, "ground_state": {"method": "r²SCAN", "program": "dft", "energy_above_hull_meV_per_atom": 0, "magnetic_order": "none"}, "notes_on_the_results": {"notes": ["Three bands meet at the valence top, to within 5 meV."], "on_the_method": {"known_error": "We have no test on bands as narrow as its holes', whose masses depend strongly on the functional, and whose real carriers often hop as small polarons, while in our tests the electrons' masses of 12 semiconductors were 8% off HSE06's."}}, "run_times": {"this_property": ["r²SCAN single point with band energies, 4 runs (10 atoms, 4×4×4 k-mesh): from 3 s (bands at 1 k-point) to 10 s (bands at 95 k-points) on 4 vCPUs (AMD EPYC), summing to 27 s.", "r²SCAN single point with band energies, 2 runs (10 atoms, 4×4×4 k-mesh, bands at 320 k-points): 15 to 17 s each on 16 vCPUs (Intel Xeon).", "BoltzTraP2, band interpolation and Boltzmann transport (10 atoms, 4 bands, 199 irreducible k-points): 5 s on 4 vCPUs (AMD EPYC).", "Together these used 11 vCPU-minutes."]}}